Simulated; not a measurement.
{"material": "Fm-3m Cs₂GeF₆(111) on R-3m Sb₂Te₃(0001)", "family": "junctions of semiconductors and insulators", "design": {"substrate": "Sb2Te3", "film": "Cs2GeF6", "fit": 1}, "method": "One abrupt interface between two stoichiometric slabs in vacuum, at 0 K, with the film strained to the substrate. Indices are on the axes of each space group's standard setting. Each crystal was relaxed beforehand in r²SCAN+rVV10 in VASP. The learned potential PET-MAD ranked its faces and endings, and with D3 chose the arrangement, and but for magnetic metals and some other magnets set the film's thinning and inner displacements and each slab's far face, which DFT holds as they are. r²SCAN+rVV10 in our DFT code (PAW, 480 eV, dipole correction) relaxed up to 6 Å on each side of the interface, and the same atoms of each slab alone, for up to three pairs of endings. The values are those of the pair with the highest work of separation less the cost of its two cuts, which is the potential's less what the bare slabs gain in DFT. Band edges are those of the unstrained bulk crystals in HSE06, plus any spin–orbit shift, lined up by the atoms' potentials in each slab's middle, and followed to the interface along any field there. The spin–orbit shifts of Sb₂Te₃ are HSE06's own, on that build. They're how far the whole zone's edges move, against the mean potential, when the coupling is turned on. The spin–orbit shifts of Cs₂GeF₆ are from r²SCAN in VASP.", "check_against_measurements": {"summary": "The valence offsets were compared with published measurements on 103 pairs, whatever face was measured, and the conduction offsets on 40, many of them derived from measured gaps. They were 0.91 and 0.93 eV off (root mean square). Half of the valence offsets were within 0.38 eV, but 19 missed by over 1 eV, and the worst by 3.9 eV. Sorted afterwards, those with a face that is said to be made neutral by a partly filled plane, or with a warning of a field, did no better than predicting no change, and those with a gap of over 6 eV were about 1.2 eV off. The work and the dipole are unchecked. About a fifth of the library was added after this comparison: most of its magnets, ordered alloys and semimetals, every crystal of over 24 atoms, and those with Pr, Nd or a noble gas.", "properties": {"valence offset": {"bar": "missed, with a mean error in a change of 0.92 eV, against a bar of 0.35 and 1.76 for predicting no change", "least_change_taken_as_resolved": "0.95 eV"}, "conduction offset": {"bar": "missed, with a mean error in a change of 0.70 eV, against a bar of 0.35 and 1.42 for predicting no change", "least_change_taken_as_resolved": "0.95 eV"}}}, "known_limit": "Our DFT code often warns that a k-mesh, which is shifted off Γ, lacks the crystal's symmetry. For 107 bulk crystals with that warning, the HSE06 gaps were within 0.1 eV of VASP's. Its effect on the slabs is untested.", "warnings": ["Nothing tests how far the two crystals would react in time, or whether this interface could be grown. Other faces, endings or oxygen contents can give very different values."], "caution": "Some of these results are doubtful; see the notes after them.", "substrate": {"formula": "Sb2Te3", "space_group": "R-3m", "lattice_lengths_A": [4.282, 4.282, 31.137], "face": "(0001)", "cells_in_the_ending": 1, "outer_planes_before_relaxing": "Te, Sb at 1.7 Å", "on_the_relaxed_bare_face": "each element's outermost atom lies at a depth of 0.0 Å for Te and 1.7 Å for Sb", "hse06_gap_eV": null, "r2scan_rvv10_gap_without_spin_orbit_coupling_eV": 0.32, "spin_orbit_coupling_included": true, "bare_ionisation_energy_eV": null, "bare_electron_affinity_eV": null}, "film": {"formula": "Cs2GeF6", "space_group": "Fm-3m", "lattice_lengths_A": [8.836, 8.836, 8.836], "face": "(111)", "cells_in_the_ending": 1, "outer_planes_before_relaxing": "CsF₃, Ge at 1.3 Å, CsF₃ at 2.4 Å", "on_the_relaxed_bare_face": "each element's outermost atom lies at a depth of 0.0 Å for Cs, 0.0 Å for F and 1.0 Å for Ge", "note": "The lattice lengths are the unstrained crystal's, and the bare levels the strained film's.", "hse06_gap_eV": 8.79, "r2scan_rvv10_gap_without_spin_orbit_coupling_eV": 7.32, "spin_orbit_coupling_included": true, "bare_ionisation_energy_eV": 9.67, "bare_electron_affinity_eV": 0.89}, "fit": "3 cells of Cs₂GeF₆(111) on 7 of Sb₂Te₃(0001), with [2-1-1] along [41-50], in 111.2 Å² and 213 atoms; the film is strained by +4.7% and +4.7% in the plane and −3.3% along its normal", "values": {"valence_offset_eV": null, "conduction_offset_eV": null, "work_of_separation_J_per_m2": 0.17, "shortest_distance_across_A": 3.5, "interface_dipole_eV": -0.24, "alignment": null}, "standard_errors": {}, "definitions": {"valence_offset_eV": "The film's valence edge less the substrate's.", "conduction_offset_eV": "The film's conduction edge less the substrate's.", "work_of_separation_J_per_m2": "The energy to part the interface into two relaxed slabs, with the film still strained.", "shortest_distance_across_A": "The shortest distance between an atom of the substrate and one of the film.", "interface_dipole_eV": "How far joining raises the film's levels against the substrate's, from where a common vacuum level puts them."}, "search": ["the learned potential PET-MAD, with D3's dispersion, relaxed 32 placings, and has a work of separation of 0.18 J/m² for this one", "Sb₂Te₃ ends, before relaxing and in one cell of its face, in Te, Sb at 1.7 Å", "Cs₂GeF₆ ends, before relaxing and in one cell of its face, in CsF₃, Ge at 1.3 Å, CsF₃ at 2.4 Å"], "other_endings": [], "bonding": "shortest distance across 3.50 Å (F–Te, the film's atom first); contacts within 1.17 times their covalent radii and 0.7 Å of both atoms' shortest: Cs–Te 5.4 per nm² at 3.73–4.25 Å", "structure": {"cell_A": [[-2.141, 11.125, 0.0], [-8.564, -7.417, 0.0], [0.0, 0.0, 61.44]], "symbols": "Te Sb Te Sb Te Te Sb Te Sb Te Te Sb Te Sb Te Te Sb Te Sb Te Te Sb Te Sb Te Te Sb Te Sb Te Te Sb Te Sb Te Te Sb Te Sb Te Te Sb Te Sb Te Te Sb Te Sb Te Te Sb Te Sb Te Te Sb Te Sb Te Te Sb Te Sb Te Te Sb Te Sb Te Te Sb Te Sb Te Te Sb Te Sb Te Te Sb Te Sb Te Te Sb Te Sb Te Te Sb Te Sb Te Te Sb Te Sb Te Te Sb Te Sb Te Cs F F F Ge F F F Cs Cs F F F Ge F F F Cs Cs F F F Ge F F F Cs Cs F F F Ge F F F Cs Cs F F F Ge F F F Cs Cs F F F Ge F F F Cs Cs F F F Ge F F F Cs Cs F F F Ge F F F Cs Cs F F F Ge F F F Cs Cs F F F Ge F F F Cs Cs F F F Ge F F F Cs Cs F F F Ge F F F Cs", "substrate_atoms": 105, "positions_from_the_learned_potential_A": [[-6.42, -3.71, 6.52], [-4.28, -2.47, 8.21], [-6.42, -1.23, 10.18], [-4.28, -0.0, 12.15], [-4.28, -2.47, 13.85], [-6.42, -1.24, 16.88], [-6.42, -3.71, 18.58], [-4.28, -2.47, 20.55], [-6.42, -1.24, 22.53], [-4.28, -0.0, 24.23], [-4.28, -2.47, 27.26], [-6.42, -1.24, 28.96], [-6.42, -3.71, 30.92], [-4.28, -2.5, 32.87], [-6.43, -1.23, 34.5], [-8.56, 0.0, 6.52], [-6.42, 1.24, 8.21], [-8.56, 2.47, 10.18], [-6.42, 3.71, 12.15], [-6.42, 1.24, 13.85], [-8.56, 2.47, 16.88], [-8.56, 0.0, 18.58], [-6.42, 1.24, 20.55], [-8.56, 2.47, 22.53], [-6.42, 3.71, 24.23], [-6.42, 1.24, 27.26], [-8.56, 2.47, 28.96], [-8.57, -0.0, 30.92], [-6.42, 1.26, 32.86], [-8.56, 2.47, 34.6], [-4.28, 0.0, 6.52], [-2.14, 1.24, 8.21], [-4.28, 2.47, 10.18], [-2.14, 3.71, 12.15], [-2.14, 1.24, 13.85], [-4.28, 2.47, 16.88], [-4.28, 0.0, 18.58], [-2.14, 1.24, 20.55], [-4.28, 2.47, 22.53], [-2.14, 3.71, 24.23], [-2.14, 1.24, 27.26], [-4.28, 2.47, 28.96], [-4.28, 0.0, 30.92], [-2.13, 1.23, 32.91], [-4.28, 2.46, 34.59], [-6.42, 3.71, 6.52], [-4.28, 4.95, 8.21], [-6.42, 6.18, 10.18], [-4.28, 7.42, 12.15], [-4.28, 4.94, 13.85], [-6.42, 6.18, 16.88], [-6.42, 3.71, 18.58], [-4.28, 4.94, 20.55], [-6.42, 6.18, 22.53], [-4.28, 7.42, 24.23], [-4.28, 4.94, 27.26], [-6.42, 6.18, 28.96], [-6.43, 3.72, 30.92], [-4.28, 4.94, 32.92], [-6.44, 6.18, 34.6], [-10.7, 3.71, 6.52], [-8.56, 4.95, 8.21], [-8.56, -4.94, 10.18], [-6.42, -3.71, 12.15], [-8.56, 4.94, 13.85], [-8.56, -4.94, 16.88], [-10.71, 3.71, 18.58], [-8.56, 4.94, 20.55], [-8.56, -4.94, 22.53], [-6.42, -3.71, 24.23], [-8.56, 4.94, 27.26], [-8.56, -4.94, 28.96], [-0.0, 0.0, 30.92], [-8.58, 4.93, 32.92], [-8.57, -4.94, 34.61], [-2.14, 3.71, 6.52], [-8.56, -2.47, 8.21], [-2.14, 6.18, 10.18], [-8.56, -0.0, 12.15], [-8.56, -2.47, 13.85], [-2.14, 6.18, 16.88], [-2.14, 3.71, 18.58], [-8.56, -2.47, 20.55], [-2.14, 6.18, 22.53], [-8.56, -0.0, 24.23], [-8.56, -2.47, 27.26], [-2.14, 6.18, 28.96], [-2.15, 3.7, 30.92], [-8.6, -2.48, 32.87], [-2.14, 6.18, 34.6], [-4.28, 7.42, 6.52], [-2.14, 8.66, 8.21], [-2.14, -1.23, 10.18], [-0.0, -0.0, 12.15], [-2.14, 8.65, 13.85], [-2.14, -1.24, 16.88], [-4.28, 7.42, 18.58], [-2.14, 8.65, 20.55], [-2.14, -1.24, 22.53], [-0.0, -0.0, 24.23], [-2.14, 8.65, 27.26], [-2.14, -1.24, 28.96], [-4.27, 7.41, 30.92], [-2.15, 8.66, 32.92], [-2.15, -1.25, 34.6], [-0.74, 3.46, 54.92], [-1.76, 8.62, 54.91], [-9.0, 4.93, 54.9], [-2.18, 0.51, 54.91], [-3.6, 0.98, 53.9], [-1.16, 5.72, 52.84], [-2.49, 1.97, 52.85], [-7.14, -4.73, 52.84], [-2.17, 10.87, 52.7], [-3.59, 0.99, 50.06], [-0.46, 1.17, 49.95], [-3.17, 9.8, 49.95], [-9.29, 3.14, 49.95], [-2.16, 10.88, 48.9], [-10.29, 2.06, 47.86], [-9.72, 4.55, 47.86], [-1.46, 0.09, 47.86], [-0.74, 3.46, 47.75], [-2.16, 10.88, 45.12], [-1.17, 4.88, 45.02], [-1.74, 2.38, 45.02], [-7.86, -4.28, 45.02], [-0.74, 3.46, 43.97], [-8.87, -5.36, 42.92], [-8.3, -2.87, 42.92], [-2.18, 3.79, 42.93], [-3.59, 0.99, 42.82], [-0.77, 3.45, 40.18], [-1.77, 8.66, 39.98], [-9.0, 4.94, 39.99], [-2.18, 0.53, 39.98], [-3.6, 1.01, 38.95], [-1.17, 5.69, 38.01], [-2.5, 1.96, 37.9], [-7.15, -4.66, 37.97], [-2.17, 10.91, 37.94], [-7.16, 2.23, 54.92], [-6.05, -3.74, 54.91], [-4.72, -0.02, 54.9], [-8.6, -0.73, 54.91], [-1.46, 7.16, 53.9], [-7.58, 4.48, 52.84], [-8.92, 0.73, 52.85], [-5.0, 1.45, 52.84], [-6.45, -1.49, 52.7], [-1.45, 7.17, 50.06], [-6.88, -0.07, 49.95], [-7.45, -2.56, 49.95], [-5.01, -1.81, 49.95], [-6.45, -1.48, 48.9], [-6.01, -2.89, 47.86], [-5.44, -0.4, 47.86], [-7.88, -1.15, 47.86], [-7.16, 2.23, 47.75], [-6.45, -1.48, 45.12], [-7.59, 3.64, 45.02], [-8.16, 1.15, 45.02], [-5.72, 1.9, 45.02], [-7.16, 2.23, 43.97], [-6.72, 0.82, 42.92], [-6.16, 3.31, 42.92], [-8.6, 2.56, 42.93], [-1.45, 7.17, 42.82], [-7.17, 2.26, 40.18], [-6.03, -3.78, 40.09], [-4.69, 0.07, 40.07], [-8.67, -0.69, 40.07], [-1.47, 7.19, 38.96], [-7.59, 4.52, 37.91], [-8.89, 0.71, 37.94], [-5.05, 1.5, 37.99], [-6.45, -1.48, 38.22], [-5.02, 8.41, 54.92], [-3.91, 2.44, 54.91], [-2.58, 6.16, 54.9], [-6.46, 5.45, 54.91], [-7.88, 5.93, 53.9], [-3.3, -0.46, 52.84], [-6.78, 6.91, 52.85], [-2.86, 7.63, 52.84], [-4.31, 4.69, 52.7], [-7.87, 5.94, 50.06], [-4.74, 6.11, 49.95], [-5.31, 3.62, 49.95], [-2.87, 4.37, 49.95], [-4.3, 4.7, 48.9], [-3.87, 3.29, 47.86], [-3.3, 5.78, 47.86], [-5.74, 5.03, 47.86], [-5.02, 8.41, 47.75], [-4.31, 4.7, 45.12], [-3.31, -1.3, 45.02], [-6.02, 7.33, 45.02], [-3.58, 8.08, 45.02], [-5.02, 8.41, 43.97], [-4.58, 7.0, 42.92], [-4.01, 9.49, 42.92], [-4.32, -2.39, 42.93], [-7.87, 5.94, 42.82], [-5.0, 8.43, 40.18], [-3.84, 2.48, 40.0], [-2.61, 6.25, 40.03], [-6.49, 5.42, 40.02], [-7.88, 5.94, 38.97], [-3.37, -0.47, 37.96], [-6.75, 6.97, 38.01], [-2.87, 7.65, 37.91], [-4.31, 4.73, 37.98]], "relaxed_positions_A": [[-6.42, -3.71, 6.52], [-4.28, -2.47, 8.21], [-6.42, -1.23, 10.18], [-4.28, 0.0, 12.15], [-4.28, -2.47, 13.85], [-6.42, -1.24, 16.88], [-6.42, -3.71, 18.58], [-4.28, -2.47, 20.55], [-6.42, -1.24, 22.53], [-4.28, 0.0, 24.23], [-4.28, -2.47, 27.26], [-6.42, -1.24, 28.96], [-6.42, -3.71, 30.94], [-4.28, -2.5, 32.88], [-6.42, -1.23, 34.51], [-8.56, 0.0, 6.52], [-6.42, 1.24, 8.21], [-8.56, 2.47, 10.18], [-6.42, 3.71, 12.15], [-6.42, 1.24, 13.85], [-8.56, 2.47, 16.88], [-8.56, 0.0, 18.58], [-6.42, 1.24, 20.55], [-8.56, 2.47, 22.53], [-6.42, 3.71, 24.23], [-6.42, 1.24, 27.26], [-8.56, 2.47, 28.96], [-8.57, -0.0, 30.94], [-6.41, 1.26, 32.87], [-8.55, 2.46, 34.62], [-4.28, 0.0, 6.52], [-2.14, 1.24, 8.21], [-4.28, 2.47, 10.18], [-2.14, 3.71, 12.15], [-2.14, 1.24, 13.85], [-4.28, 2.47, 16.88], [-4.28, 0.0, 18.58], [-2.14, 1.24, 20.55], [-4.28, 2.47, 22.53], [-2.14, 3.71, 24.23], [-2.14, 1.24, 27.26], [-4.28, 2.47, 28.96], [-4.28, -0.0, 30.94], [-2.12, 1.24, 32.94], [-4.28, 2.45, 34.61], [-6.42, 3.71, 6.52], [-4.28, 4.95, 8.21], [-6.42, 6.18, 10.18], [-4.28, 7.42, 12.15], [-4.28, 4.94, 13.85], [-6.42, 6.18, 16.88], [-6.42, 3.71, 18.58], [-4.28, 4.94, 20.55], [-6.42, 6.18, 22.53], [-4.28, 7.42, 24.23], [-4.28, 4.94, 27.26], [-6.42, 6.18, 28.96], [-6.43, 3.72, 30.93], [-4.28, 4.95, 32.94], [-6.43, 6.18, 34.62], [-10.7, 3.71, 6.52], [-8.56, 4.95, 8.21], [-8.56, -4.94, 10.18], [-6.42, -3.71, 12.15], [-8.56, 4.94, 13.85], [-8.56, -4.94, 16.88], [-10.71, 3.71, 18.58], [-8.56, 4.94, 20.55], [-8.56, -4.94, 22.53], [-6.42, -3.71, 24.23], [-8.56, 4.94, 27.26], [-8.56, -4.94, 28.96], [0.0, -0.0, 30.94], [-8.57, 4.93, 32.95], [-8.57, -4.94, 34.63], [-2.14, 3.71, 6.52], [-8.56, -2.47, 8.21], [-2.14, 6.18, 10.18], [-8.56, 0.0, 12.15], [-8.56, -2.47, 13.85], [-2.14, 6.18, 16.88], [-2.14, 3.71, 18.58], [-8.56, -2.47, 20.55], [-2.14, 6.18, 22.53], [-8.56, 0.0, 24.23], [-8.56, -2.47, 27.26], [-2.14, 6.18, 28.96], [-2.15, 3.7, 30.93], [-8.6, -2.47, 32.89], [-2.14, 6.18, 34.63], [-4.28, 7.42, 6.52], [-2.14, 8.66, 8.21], [-2.14, -1.23, 10.18], [0.0, 0.0, 12.15], [-2.14, 8.65, 13.85], [-2.14, -1.24, 16.88], [-4.28, 7.42, 18.58], [-2.14, 8.65, 20.55], [-2.14, -1.24, 22.53], [0.0, 0.0, 24.23], [-2.14, 8.65, 27.26], [-2.14, -1.24, 28.96], [-4.27, 7.41, 30.93], [-2.15, 8.66, 32.95], [-2.15, -1.25, 34.62], [-0.74, 3.47, 54.87], [-1.77, 8.63, 54.86], [-9.0, 4.93, 54.85], [-2.19, 0.51, 54.86], [-3.61, 0.99, 53.85], [-1.16, 5.73, 52.79], [-2.5, 1.98, 52.8], [-7.15, -4.73, 52.79], [-2.18, 10.88, 52.65], [-3.6, 1.0, 50.01], [-0.46, 1.17, 49.9], [-3.17, 9.81, 49.9], [-9.29, 3.14, 49.9], [-2.17, 10.89, 48.86], [-10.3, 2.06, 47.81], [-9.73, 4.55, 47.81], [-1.47, 0.09, 47.81], [-0.74, 3.47, 47.7], [-2.17, 10.89, 45.07], [-1.17, 4.88, 44.97], [-1.74, 2.39, 44.97], [-7.87, -4.28, 44.97], [-0.74, 3.47, 43.92], [-8.87, -5.35, 42.87], [-8.3, -2.86, 42.87], [-2.18, 3.8, 42.88], [-3.6, 1.0, 42.77], [-0.77, 3.45, 40.13], [-1.77, 8.66, 39.99], [-8.99, 4.93, 40.0], [-2.18, 0.54, 39.99], [-3.6, 1.02, 38.95], [-1.17, 5.7, 38.01], [-2.49, 1.97, 37.91], [-7.15, -4.66, 37.99], [-2.17, 10.91, 37.93], [-7.17, 2.23, 54.87], [-6.05, -3.73, 54.86], [-4.72, -0.01, 54.85], [-8.61, -0.72, 54.86], [-1.46, 7.17, 53.85], [-7.59, 4.49, 52.79], [-8.92, 0.74, 52.8], [-5.01, 1.45, 52.79], [-6.46, -1.48, 52.65], [-1.46, 7.18, 50.01], [-6.88, -0.06, 49.9], [-7.45, -2.55, 49.9], [-5.01, -1.8, 49.9], [-6.45, -1.47, 48.86], [-6.02, -2.88, 47.81], [-5.45, -0.39, 47.81], [-7.89, -1.14, 47.81], [-7.17, 2.23, 47.7], [-6.45, -1.47, 45.07], [-7.6, 3.65, 44.97], [-8.17, 1.15, 44.97], [-5.73, 1.91, 44.97], [-7.16, 2.23, 43.92], [-6.73, 0.83, 42.87], [-6.16, 3.32, 42.87], [-8.6, 2.56, 42.88], [-1.46, 7.18, 42.77], [-7.18, 2.26, 40.12], [-6.03, -3.78, 40.1], [-4.68, 0.08, 40.08], [-8.67, -0.68, 40.08], [-1.48, 7.19, 38.96], [-7.59, 4.51, 37.91], [-8.89, 0.72, 37.96], [-5.04, 1.49, 37.99], [-6.46, -1.48, 38.23], [-5.03, 8.42, 54.87], [-3.91, 2.45, 54.86], [-2.58, 6.17, 54.85], [-6.47, 5.46, 54.86], [-7.89, 5.93, 53.85], [-3.3, -0.46, 52.79], [-6.78, 6.92, 52.8], [-2.87, 7.63, 52.79], [-4.32, 4.7, 52.65], [-7.88, 5.94, 50.01], [-4.74, 6.12, 49.9], [-5.31, 3.63, 49.9], [-2.87, 4.38, 49.9], [-4.31, 4.71, 48.86], [-3.88, 3.3, 47.81], [-3.31, 5.79, 47.81], [-5.75, 5.04, 47.81], [-5.02, 8.41, 47.7], [-4.31, 4.71, 45.07], [-3.32, -1.3, 44.97], [-6.03, 7.33, 44.97], [-3.58, 8.09, 44.97], [-5.02, 8.42, 43.92], [-4.59, 7.01, 42.87], [-4.02, 9.5, 42.87], [-4.32, -2.38, 42.88], [-7.88, 5.94, 42.77], [-5.0, 8.43, 40.13], [-3.84, 2.48, 40.01], [-2.61, 6.25, 40.03], [-6.49, 5.42, 40.02], [-7.88, 5.94, 38.97], [-3.36, -0.47, 37.97], [-6.75, 6.97, 38.02], [-2.87, 7.66, 37.92], [-4.31, 4.73, 37.96]], "largest_force_eV_per_A": 0.056}, "notes_on_the_results": {"warnings": ["Over the whole zone, and with spin–orbit coupling, HSE06 leaves Sb₂Te₃ next to no gap, so it has no band edges to line up.", "In the slab of Cs₂GeF₆, the elements' potentials have shifted from the bulk's by amounts that differ by 0.27 eV, and their mean places its edges."], "why_null": "Values of hse06_gap_eV, bare_ionisation_energy_eV, bare_electron_affinity_eV, valence_offset_eV, conduction_offset_eV and alignment that aren't known to be sound are left out."}, "run_times": ["structure search with the learned potential PET-MAD and D3 (213 atoms): 431 s on 16 vCPUs (AMD EPYC).", "r²SCAN+rVV10 potentials and edges of a bulk crystal in our DFT code, 2 runs (5 to 9 atoms): 5 s each on 16 vCPUs (AMD EPYC).", "HSE06 band edges of a bulk crystal in our DFT code, 2 runs (5 to 9 atoms): 7 to 10 s each on 16 vCPUs (AMD EPYC).", "r²SCAN+rVV10 relaxation of a slab in our DFT code, 3 runs (105 to 213 atoms): 81 to 638 s each on 16 vCPUs (AMD EPYC).", "r²SCAN+rVV10 single point of a slab in our DFT code, 3 runs (105 to 213 atoms): 34 to 319 s each on 16 vCPUs (AMD EPYC).", "HSE06 band edges of Sb₂Te₃, at listed points and over the zone, in our DFT code (5 atoms): 10 s on 16 vCPUs (AMD EPYC).", "HSE06 band edges of Sb₂Te₃ over the zone, without and with spin–orbit coupling, each started from r²SCAN, in our DFT code (5 atoms): 398 s on 16 vCPUs (Intel Xeon).", "HSE06 band edges of Cs₂GeF₆, at listed points and over the zone, in our DFT code (9 atoms): 10 s on 16 vCPUs (Intel Xeon)."]}